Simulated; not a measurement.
{"material": "P6₃/mmc Ti₂AlN(0001) on P6₃/m Ba₄Ta₂O₉(0001)", "family": "metals on semiconductors and insulators", "design": {"substrate": "Ba4Ta2O9", "film": "Ti2AlN", "fit": 1}, "method": "One abrupt interface between two stoichiometric slabs in vacuum, at 0 K, with the film strained to the substrate. Indices are on the axes of each space group's standard setting. Each crystal was relaxed beforehand in r²SCAN+rVV10 in VASP. The learned potential PET-MAD ranked its faces and endings, and with D3 chose the arrangement, and but for magnetic metals and some other magnets set the film's thinning and inner displacements and each slab's far face, which DFT holds as they are. r²SCAN+rVV10 in our DFT code (PAW, 480 eV, dipole correction) relaxed up to 6 Å on each side of the interface, and the same atoms of each slab alone, for up to three pairs of endings. The values are those of the pair with the highest work of separation less the cost of its two cuts, which is the potential's less what the bare slabs gain in DFT. Band edges are those of the unstrained bulk crystals in HSE06, plus any spin–orbit shift from r²SCAN in VASP, lined up by the atoms' potentials in each slab's middle, and followed to the interface along any field there.", "check_against_measurements": {"summary": "The barriers were compared with published measurements on 249 pairs, whatever face was measured and with a pair's two barriers related by its measured gap, and were 0.45 eV off for electrons and 0.53 for holes (root mean square), with the largest misses on wide gaps. Their differences between two substrates under one metal beat predicting none, though for electrons only narrowly without the gaps of over 5 eV, but those between two metals on one substrate didn't: they were 0.44 eV off against 0.38, though 70% of those measured at 0.2 eV or more had the right sign. The works were compared with those of 62 pairs, mostly from liquid drops on ceramics or glass and then raised by 28% (the median by which the solid metals' calculated surface energies exceed their liquids' measured surface tensions), and were 0.76 J/m² too high on average, most of all on nitrides, SiC and diamond, and their differences were worse than predicting none (1.04 against 0.54 J/m²). The dipole is unchecked. Where two metals' barriers were calculated to differ by 0.65 eV or more, the measured difference was typically a third of that, so a ranking of metals is the calculation's, and may not hold in real contacts. The 25 electron barriers that were calculated at 0.6 eV or less, with 1.5 eV or more for holes, were 0.5 eV too low on average. About a fifth of the library was added after this comparison: most of its magnets, ordered alloys and semimetals, every crystal of over 24 atoms, and those with Pr, Nd or a noble gas. Eleven electron barriers with those metals, seven of them Cr's, were then 0.77 eV off, or 0.43 without Cr on BN, which was 2.2 eV too low. Three more were stopped unfinished.", "properties": {"electron barrier": {"bar": "missed, with an error in a change of substrate of 0.63 eV, against a bar of 0.40 and 1.31 for predicting no change", "least_change_taken_as_resolved": "0.65 eV"}, "hole barrier": {"bar": "missed, with an error in a change of substrate of 0.80 eV, against a bar of 0.40 and 1.71 for predicting no change", "least_change_taken_as_resolved": "0.8 eV"}}, "failed": {"a barrier's change between two metals on one substrate": "an error of 0.44 eV, against a bar of 0.40 and 0.38 for predicting no change", "work of separation": "an error in a change of 1.04 J/m², against a bar of 0.45 and 0.54 for predicting no change"}}, "known_limit": "Against measurements of liquid metals on crystals with a gap, this method's works of separation did worse than predicting no change. They are those of ideal, clean faces, and can be many times the measured ones, above all on diamond, SiC and nitrides.", "warnings": ["Only those faces of Ba₄Ta₂O₉ that have small cells were tried, so it may have one of lower energy.", "Nothing tests how far the two crystals would react in time, or whether this interface could be grown. Other faces, endings or oxygen contents can give very different values."], "caution": "Some of these results are doubtful; see the notes after them.", "substrate": {"formula": "Ba4Ta2O9", "space_group": "P6_3/m", "lattice_lengths_A": [6.069, 6.069, 16.417], "face": "(0001)", "cells_in_the_ending": 2, "outer_planes_before_relaxing": "Ba, O₆ at 1.8 Å, Ba₂ at 2.2 Å, Ta₂ at 2.6 Å", "on_the_relaxed_bare_face": "each element's outermost atom lies at a depth of 0.0 Å for Ba, 1.3 Å for O and 2.3 Å for Ta", "hse06_gap_eV": 5.6, "r2scan_rvv10_gap_without_spin_orbit_coupling_eV": 4.56, "spin_orbit_coupling_included": true, "bare_ionisation_energy_eV": 4.29, "bare_electron_affinity_eV": -1.31}, "film": {"formula": "Ti2AlN", "space_group": "P6_3/mmc", "lattice_lengths_A": [2.975, 2.975, 13.605], "face": "(0001)", "cells_in_the_ending": 1, "outer_planes_before_relaxing": "Ti, N at 1.2 Å, Ti at 2.3 Å", "on_the_relaxed_bare_face": "each element's outermost atom lies at a depth of 0.0 Å for Ti, 1.1 Å for N and 4.5 Å for Al", "note": "The lattice lengths are the unstrained crystal's, and the bare levels the strained film's.", "bare_work_function_eV": 4.91}, "fit": "8 cells of Ti₂AlN(0001) on 2 of Ba₄Ta₂O₉(0001), with [11-20] along [11-20], in 63.8 Å² and 154 atoms; the film is strained by +2.0% and +2.0% in the plane and −1.0% along its normal", "values": {"electron_barrier_eV": 4.76, "hole_barrier_eV": 0.84, "work_of_separation_J_per_m2": 0.26, "shortest_distance_across_A": 3.42, "interface_dipole_eV": 1.45}, "standard_errors": {}, "definitions": {"electron_barrier_eV": "The substrate's conduction edge less the Fermi level.", "hole_barrier_eV": "The Fermi level less the substrate's valence edge.", "work_of_separation_J_per_m2": "The energy to part the interface into two relaxed slabs, with the film still strained.", "shortest_distance_across_A": "The shortest distance between an atom of the substrate and one of the film.", "interface_dipole_eV": "How far joining raises the film's levels against the substrate's, from where a common vacuum level puts them."}, "search": ["the learned potential PET-MAD, with D3's dispersion, relaxed 32 placings of 2 pairs of endings, and has a work of separation of 0.55 J/m² for this one", "Ba₄Ta₂O₉(0001) is made neutral by a partly filled outer plane, and ends, before relaxing and in 2 cells of its face, in Ba, O₆ at 1.8 Å, Ba₂ at 2.2 Å, Ta₂ at 2.6 Å", "Ti₂AlN ends, before relaxing and in one cell of its face, in Ti, N at 1.2 Å, Ti at 2.3 Å"], "other_endings": ["in the same DFT with Ti₂AlN ending in Al, Ti at 2.2 Å, which ranks 0.04 J/m² behind: electron barrier 4.74 eV, hole barrier 0.86 eV, dipole +0.59 eV and work of separation 0.20 J/m², with a bare work function of 4.03 eV for Ti₂AlN and Al–Ba nearest across (its joined cell's furthest atom, of Ba, moved 0.31 Å)"], "bonding": "shortest distance across 3.42 Å (Ti–Ba, the film's atom first); contacts within 1.17 times their covalent radii and 0.7 Å of both atoms' shortest: Ti–Ba 1.6 per nm² at 3.42 Å", "structure": {"cell_A": [[6.069, 0.0, 0.0], [0.0, 10.513, 0.0], [0.0, 0.0, 51.2]], "symbols": "Ba O O O O O O Ba Ba Ta Ta Ba O O O Ba O O O Ta Ta Ba Ba O O O O O O Ba Ba O O O O O O Ba Ba Ta Ta Ba O O O Ba O O O Ta Ta Ba Ba O O O O O O Ba Ba O O O O O O Ba Ba Ta Ta Ba O O O Ba O O O Ta Ta Ba Ba O O O O O O Ba Al Ti N Ti Al Ti N Ti Al Ti N Ti Al Ti N Ti Al Ti N Ti Al Ti N Ti Al Ti N Ti Al Ti N Ti Al Ti N Ti Al Ti N Ti Al Ti N Ti Al Ti N Ti Al Ti N Ti Al Ti N Ti Al Ti N Ti Al Ti N Ti", "substrate_atoms": 90, "positions_from_the_learned_potential_A": [[0.04, 10.47, 6.55], [4.8, 9.13, 8.03], [2.01, 10.03, 7.87], [2.61, 7.18, 8.06], [1.55, 4.03, 8.09], [4.76, 4.54, 8.12], [5.71, 1.76, 8.04], [3.03, 1.91, 8.51], [0.04, 6.81, 8.38], [3.09, 8.76, 8.87], [6.05, 3.47, 8.89], [6.07, 0.0, 10.47], [1.6, 8.31, 10.34], [3.35, 10.29, 10.37], [4.21, 7.77, 10.37], [3.04, 5.26, 10.21], [4.61, 2.93, 10.42], [0.26, 5.0, 10.37], [1.18, 2.47, 10.4], [3.03, 8.76, 11.86], [-0.0, 3.5, 11.86], [3.03, 1.75, 12.31], [-0.0, 7.01, 12.31], [2.62, 7.12, 12.71], [4.66, 9.22, 12.71], [1.82, 9.94, 12.71], [5.65, 1.86, 12.71], [1.63, 3.97, 12.71], [4.85, 4.69, 12.71], [0.0, 0.0, 14.48], [3.03, 5.26, 14.48], [3.45, 3.39, 16.26], [1.4, 1.29, 16.26], [4.25, 0.57, 16.26], [0.42, 8.65, 16.26], [4.44, 6.55, 16.26], [1.21, 5.83, 16.26], [3.03, 8.76, 16.65], [-0.0, 3.5, 16.65], [3.03, 1.75, 17.1], [-0.0, 7.01, 17.1], [0.0, 0.0, 18.59], [4.49, 2.26, 18.59], [2.74, 0.23, 18.59], [1.87, 2.76, 18.59], [3.03, 5.26, 18.59], [1.46, 7.52, 18.59], [5.78, 5.49, 18.59], [4.9, 8.02, 18.59], [3.03, 1.75, 20.07], [-0.0, 7.01, 20.07], [3.03, 8.76, 20.52], [-0.0, 3.5, 20.52], [1.4, 1.29, 20.92], [4.25, 0.57, 20.92], [3.45, 3.39, 20.92], [4.44, 6.55, 20.92], [1.21, 5.83, 20.92], [0.42, 8.65, 20.92], [0.0, 0.0, 22.69], [3.03, 5.26, 22.69], [4.66, 9.22, 24.47], [1.82, 9.94, 24.47], [2.62, 7.12, 24.47], [1.63, 3.97, 24.47], [4.85, 4.69, 24.47], [5.65, 1.86, 24.47], [3.03, 1.75, 24.86], [-0.0, 7.01, 24.86], [3.03, 8.76, 25.31], [0.01, 3.5, 25.34], [0.01, 0.02, 26.97], [1.55, 8.22, 26.73], [3.28, 10.26, 26.82], [4.22, 7.75, 26.77], [3.04, 5.24, 26.71], [4.66, 3.03, 26.86], [0.34, 5.03, 26.78], [1.17, 2.47, 26.77], [3.0, 8.74, 28.27], [0.09, 3.49, 28.31], [3.12, 1.49, 28.96], [6.07, 7.21, 28.7], [2.65, 7.0, 29.01], [4.53, 9.31, 29.16], [1.67, 9.75, 29.09], [5.68, 1.93, 29.19], [1.85, 3.8, 29.02], [5.17, 4.82, 29.27], [3.1, 5.19, 30.52], [4.57, 6.24, 44.65], [0.01, 5.37, 42.43], [4.56, 4.49, 41.28], [4.56, 6.25, 40.15], [0.0, 5.37, 37.96], [4.56, 6.25, 35.76], [4.56, 4.49, 34.69], [0.0, 5.36, 33.52], [3.05, 8.87, 44.65], [4.56, 8.0, 42.43], [3.04, 7.12, 41.28], [3.04, 8.87, 40.15], [4.55, 8.0, 37.96], [3.03, 8.89, 35.72], [3.04, 7.14, 34.66], [4.55, 7.97, 33.51], [1.53, 6.24, 44.65], [3.04, 5.37, 42.43], [1.52, 4.49, 41.28], [1.52, 6.25, 40.15], [3.04, 5.37, 37.96], [1.51, 6.25, 35.76], [1.5, 4.49, 34.68], [3.04, 5.36, 33.59], [0.01, 8.87, 44.65], [1.52, 8.0, 42.43], [0.0, 7.12, 41.28], [0.0, 8.87, 40.15], [1.52, 8.0, 37.96], [0.0, 8.88, 35.72], [0.0, 7.12, 34.63], [1.52, 7.98, 33.5], [4.57, 0.98, 44.65], [0.01, 0.11, 42.43], [4.56, 9.75, 41.28], [4.56, 0.99, 40.15], [0.0, 0.11, 37.96], [4.55, 0.98, 35.73], [4.55, 9.75, 34.59], [6.07, 0.11, 33.5], [3.05, 3.61, 44.65], [4.56, 2.74, 42.43], [3.04, 1.86, 41.28], [3.04, 3.62, 40.15], [4.55, 2.74, 37.96], [3.03, 3.61, 35.76], [3.03, 1.87, 34.63], [4.55, 2.75, 33.52], [1.53, 0.98, 44.65], [3.04, 0.11, 42.43], [1.52, 9.75, 41.28], [1.52, 0.99, 40.15], [3.04, 0.11, 37.96], [1.52, 0.98, 35.73], [1.52, 9.75, 34.59], [3.03, 0.14, 33.49], [0.01, 3.61, 44.65], [1.52, 2.74, 42.43], [0.0, 1.86, 41.28], [0.0, 3.62, 40.15], [1.52, 2.74, 37.96], [0.0, 3.6, 35.76], [0.0, 1.86, 34.62], [1.51, 2.75, 33.5]], "relaxed_positions_A": [[0.04, 10.47, 6.55], [4.8, 9.13, 8.03], [2.01, 10.03, 7.87], [2.61, 7.18, 8.06], [1.55, 4.03, 8.09], [4.76, 4.54, 8.12], [5.71, 1.76, 8.04], [3.03, 1.91, 8.51], [0.04, 6.81, 8.38], [3.09, 8.76, 8.87], [6.05, 3.47, 8.89], [6.07, 0.0, 10.47], [1.6, 8.31, 10.34], [3.35, 10.29, 10.37], [4.21, 7.77, 10.37], [3.04, 5.26, 10.21], [4.61, 2.93, 10.42], [0.26, 5.0, 10.37], [1.18, 2.47, 10.4], [3.03, 8.76, 11.86], [0.0, 3.5, 11.86], [3.03, 1.75, 12.31], [0.0, 7.01, 12.31], [2.62, 7.12, 12.71], [4.66, 9.22, 12.71], [1.82, 9.94, 12.71], [5.65, 1.86, 12.71], [1.63, 3.97, 12.71], [4.85, 4.69, 12.71], [0.0, 0.0, 14.48], [3.03, 5.26, 14.48], [3.45, 3.39, 16.26], [1.4, 1.29, 16.26], [4.25, 0.57, 16.26], [0.42, 8.65, 16.26], [4.44, 6.55, 16.26], [1.21, 5.83, 16.26], [3.03, 8.76, 16.65], [0.0, 3.5, 16.65], [3.03, 1.75, 17.1], [0.0, 7.01, 17.1], [0.0, 0.0, 18.59], [4.49, 2.26, 18.59], [2.74, 0.23, 18.59], [1.87, 2.76, 18.59], [3.03, 5.26, 18.59], [1.46, 7.52, 18.59], [5.78, 5.49, 18.59], [4.9, 8.02, 18.59], [3.03, 1.75, 20.07], [0.0, 7.01, 20.07], [3.03, 8.76, 20.52], [0.0, 3.5, 20.52], [1.4, 1.29, 20.92], [4.25, 0.57, 20.92], [3.45, 3.39, 20.92], [4.44, 6.55, 20.92], [1.21, 5.83, 20.92], [0.42, 8.65, 20.92], [0.0, 0.0, 22.69], [3.03, 5.26, 22.69], [4.66, 9.22, 24.47], [1.82, 9.94, 24.47], [2.62, 7.12, 24.47], [1.63, 3.97, 24.47], [4.85, 4.69, 24.47], [5.65, 1.86, 24.47], [3.03, 1.75, 24.86], [0.0, 7.01, 24.86], [3.03, 8.77, 25.3], [0.0, 3.5, 25.32], [-0.0, 0.01, 26.94], [1.57, 8.2, 26.75], [3.29, 10.26, 26.79], [4.2, 7.74, 26.78], [3.03, 5.26, 26.72], [4.63, 3.04, 26.83], [0.31, 5.03, 26.79], [1.17, 2.5, 26.81], [3.01, 8.74, 28.28], [0.04, 3.5, 28.3], [3.06, 1.57, 28.81], [6.06, 7.18, 28.7], [2.65, 7.03, 29.1], [4.57, 9.29, 29.11], [1.7, 9.81, 29.04], [5.63, 1.92, 29.13], [1.74, 3.89, 29.11], [5.01, 4.79, 29.22], [3.08, 5.21, 30.63], [4.61, 6.15, 45.15], [0.05, 5.27, 42.94], [4.6, 4.4, 41.78], [4.6, 6.15, 40.65], [0.05, 5.27, 38.46], [4.61, 6.15, 36.25], [4.61, 4.39, 35.11], [0.05, 5.27, 34.0], [3.1, 8.77, 45.15], [4.6, 7.9, 42.94], [3.09, 7.03, 41.78], [3.08, 8.78, 40.65], [4.6, 7.9, 38.46], [3.08, 8.78, 36.23], [3.08, 7.03, 35.11], [4.6, 7.88, 33.98], [1.58, 6.15, 45.15], [3.09, 5.27, 42.94], [1.57, 4.4, 41.78], [1.57, 6.15, 40.65], [3.08, 5.27, 38.46], [1.56, 6.15, 36.25], [1.56, 4.39, 35.11], [3.08, 5.27, 34.05], [0.06, 8.77, 45.15], [1.57, 7.9, 42.94], [0.05, 7.03, 41.78], [0.05, 8.78, 40.65], [1.57, 7.9, 38.46], [0.05, 8.78, 36.23], [0.05, 7.03, 35.09], [1.57, 7.88, 33.98], [4.61, 0.89, 45.15], [0.05, 0.02, 42.94], [4.6, 9.65, 41.78], [4.6, 0.89, 40.65], [0.05, 0.02, 38.46], [4.6, 0.89, 36.23], [4.6, 9.65, 35.06], [6.12, 0.02, 33.95], [3.1, 3.52, 45.15], [4.6, 2.65, 42.94], [3.09, 1.77, 41.78], [3.08, 3.52, 40.65], [4.6, 2.65, 38.46], [3.08, 3.51, 36.25], [3.08, 1.76, 35.08], [4.59, 2.66, 33.98], [1.58, 0.89, 45.15], [3.09, 0.02, 42.94], [1.57, 9.65, 41.78], [1.57, 0.89, 40.65], [3.08, 0.02, 38.46], [1.56, 0.89, 36.23], [1.57, 9.65, 35.06], [3.08, 0.02, 33.96], [0.06, 3.52, 45.15], [1.57, 2.65, 42.94], [0.05, 1.77, 41.78], [0.05, 3.52, 40.65], [1.57, 2.65, 38.46], [0.05, 3.51, 36.24], [0.05, 1.76, 35.07], [1.58, 2.66, 33.98]], "largest_force_eV_per_A": 0.048}, "notes_on_the_results": {"warnings": ["Ba₄Ta₂O₉'s bare levels, and so the dipole, are those of its partly filled plane, and may be far from a real surface's. So may the line-up, where the crystals hardly bond."]}, "run_times": ["structure search with the learned potential PET-MAD and D3 (154 atoms): 292 s on 16 vCPUs (AMD EPYC).", "r²SCAN+rVV10 potentials and edges of a bulk crystal in our DFT code (30 atoms): 9 s on 16 vCPUs (AMD EPYC).", "HSE06 band edges of a bulk crystal in our DFT code (30 atoms): 21 s on 60 vCPUs (AMD EPYC).", "r²SCAN+rVV10 relaxation of a slab in our DFT code, 5 runs (64 to 154 atoms): 52 to 2,171 s each on 16 vCPUs (AMD EPYC, Intel Xeon).", "r²SCAN+rVV10 single point of a slab in our DFT code, 2 runs (154 atoms): 220 to 405 s each on 60 vCPUs (AMD EPYC, Intel Xeon).", "r²SCAN+rVV10 single point of a slab in our DFT code, 3 runs (64 to 90 atoms): 54 to 251 s each on 16 vCPUs (AMD EPYC, Intel Xeon)."]}